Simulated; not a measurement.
{"formula": "MnSAt", "space_group": "Pmmn", "property": "Bader charges", "method": {"name": "r²SCAN+rVV10, with Bader's analysis of the density", "program": "our DFT code", "known_error": "In our tests on over 100 crystals, our DFT code's and VASP's mean charges of an element differed by 0.01 e in the median, and by about 0.3 e at most, in perchlorates, where our DFT code's match a calculation with all the electrons."}, "notes": ["A Bader charge is not an oxidation state: in a salt it's usually smaller, and in an alloy it also counts how the atoms share the space.", "Our own script averages the atoms' charges, and gives any maximum of the density on a bond between two like atoms of a non-metal or metalloid to those atoms.", "Electrons between the atoms, as in an electride, count as an atom's unless the density has a maximum there.", "The values leave out spin–orbit coupling.", "The remaining notes are on the crystal's structure and ground state.", "Nearly all the compounds of At from which the hull is built are copies of like elements' compounds, so a missing competing phase is likelier than usual.", "Spin–orbit coupling, left out unless a result names it, is strong in At. In our r²SCAN tests it raised four astatides' formation energies by 0.2 eV per At atom, lowered KAtF₄'s by as much, and narrowed the astatides' gaps by up to 0.9 eV.", "r²SCAN+rVV10 can give a metal moments that are too large, or that the real one lacks, and can choose the wrong order.", "r²SCAN's large moments on Mn made several metals' volumes over 5% too large in our tests."], "caution": "The crystal's structure or ground state is in some doubt; see the notes after the results.", "values": {"mean_charges_e": {"Mn": 1.23, "S": -0.95, "At": -0.28}, "mean_basin_volumes_Å3": {"Mn": 10.9, "S": 24.5, "At": 45.5}}, "structure": {"origin_choice": 2, "cell": {"a": 3.752, "b": 4.837, "c": 8.914}, "sites": [["Mn", "2a", 0.25, 0.25, 0.0974], ["S", "2b", 0.25, 0.75, 0.0753], ["At", "2b", 0.25, 0.75, 0.6577]], "relaxed_in": "r²SCAN+rVV10", "starting_structure": "a guess, made by putting other elements into a structure that a learned potential had relaxed, and scaling its cell"}, "ground_state": {"method": "r²SCAN+rVV10", "program": "our DFT code", "energy_above_hull_meV_per_atom": 76, "magnetic_order": "antiferromagnetic", "kind_of_order_is_decided_in_this_method": false}, "notes_on_the_results": {"notes": ["The remaining notes are on the crystal's structure and ground state.", "The magnetic order is undecided, since the lowest states are too close to rank with confidence.", "Against the structure on which the magnetic orders were first compared, the lowest one's relaxation shifts atoms by up to 0.07 Å."]}, "run_times": {"this_property": ["Our DFT code, r²SCAN+rVV10 single point with Bader charges (12 atoms, 280 k-points, spin-polarised): 69 s on 16 vCPUs (Intel Xeon)."]}}